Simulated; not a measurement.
{"series": "Wet etching by HF with H₃O⁺, with 3 further water molecules: Si–GeH₃, with H or GeH₃ on the centre", "what_changes": "the number of GeH₃ groups on the centre", "about": "These values are gathered from the members' own records, and the series may have further members that aren't given here. A pair of members is compared in the methods that have both. The methods disagree on it if two put it in opposite orders, each by more than any stated margin, and it's otherwise too close to tell if one is within that margin. Signs are counted likewise. A percentage is null where the mean size is within the margin. Agreement between methods doesn't show that they're right.", "quantities": [{"quantity": "the free-energy barrier at 25 °C, in kJ/mol, as the largest rise from the separate reactants, their complex or an intermediate", "methods_and_checks": ["Each cluster is a free molecule, whose name gives the bond that breaks after a dash, or as atoms 1 and 2 of its SMILES, and one step's rate isn't a film's etch rate. The functionals' values are def2-TZVPD single points by PySCF 2.15.1, in SMD water unless another continuum is named, on B3LYP-D4's structures, which a learned potential proposed, and with B3LYP-D4's vibrations. Any CCSD(T) is Psi4 1.11's DLPNO, with MP2's correction to the basis limit and ωB97M-V's solvation. The separate reactants are the cluster alone, and the etchant with its waters, each at 1 mol/L but for water, which is pure. Every method's barrier is along the path whose top is the lowest found by ωB97M-V, though it may start from a minimum beside that path, and every method's highest free energy is on that same path, which needn't be the lowest by the other methods. These calculations missed their check against measurements. ωB97M-V's barriers are 13 kJ/mol (17%) off on average for molecules in water, and order 49 of 53 clearly different pairs rightly, but its differences are about as far off as the measured ones are large. Against films' etch rates it's 27 kJ/mol (30%) off for Si, Ge and their compounds, and 44 (54%) too low for metals' oxides. It orders only 24 of 35 clear pairs of films rightly, and wrongly makes nitride faster than silica in dilute HF, and Ge slower than Si in H₂O₂.", "The etchant's parts start together, and the cost of bringing them together from a dilute bath is left out."], "members": [{"member": "SiH₃–GeH₃", "note": "Direct. Its zero leaves out the coming together of HF and H₃O⁺ from a dilute bath, whose free energy is +21 kJ/mol by ωB97M-V at 1 mol/L, from three waters round each.", "ωB97M-V": 118.6, "PBE0-D3(BJ)": 121.5, "r²SCAN-D4": 118.2, "LC-ωPBE-D3(BJ)": 133.8, "CCSD(T)": 127.3, "ωB97M-V in C-PCM": 142.0}, {"member": "SiH₂(GeH₃)–GeH₃", "note": "Associative. Its zero leaves out the coming together of HF and H₃O⁺ from a dilute bath, whose free energy is +21 kJ/mol by ωB97M-V at 1 mol/L, from three waters round each.", "ωB97M-V": 128.7, "PBE0-D3(BJ)": 140.5, "r²SCAN-D4": 134.5, "LC-ωPBE-D3(BJ)": 153.3, "ωB97M-V in C-PCM": 161.9}, {"member": "SiH(GeH₃)₂–GeH₃", "note": "Direct. Its zero leaves out the coming together of HF and H₃O⁺ from a dilute bath, whose free energy is +21 kJ/mol by ωB97M-V at 1 mol/L, from three waters round each. Its record lists a doubt.", "ωB97M-V": 133.3, "PBE0-D3(BJ)": 143.7, "r²SCAN-D4": 138.6, "LC-ωPBE-D3(BJ)": 151.6, "ωB97M-V in C-PCM": 167.8}, {"member": "Si(GeH₃)₃–GeH₃", "note": "Direct. Its zero leaves out the coming together of HF and H₃O⁺ from a dilute bath, whose free energy is +21 kJ/mol by ωB97M-V at 1 mol/L, from three waters round each.", "ωB97M-V": 143.3, "PBE0-D3(BJ)": 155.1, "r²SCAN-D4": 150.8, "LC-ωPBE-D3(BJ)": 163.5, "ωB97M-V in C-PCM": 176.4}], "agreement": {"margin": 4.0, "all methods": {"on_each_member's_sign": {"agree": 4, "disagree": 0}, "on_each_pair's_order": {"agree": 5, "disagree": 0, "too_close_to_tell": 1}}, "PBE0-D3(BJ) against ωB97M-V": {"on_each_member's_sign": {"agree": 4, "disagree": 0}, "on_each_pair's_order": {"agree": 5, "disagree": 0, "too_close_to_tell": 1}, "mean_difference": 9.22, "mean_absolute_difference_as_percent_of_the_mean_size": 7.0, "mean_absolute_difference_in_changes_between_members_as_percent_of_their_mean_size": 35.7}, "r²SCAN-D4 against ωB97M-V": {"on_each_member's_sign": {"agree": 4, "disagree": 0}, "on_each_pair's_order": {"agree": 6, "disagree": 0}, "mean_difference": 4.55, "mean_absolute_difference_as_percent_of_the_mean_size": 3.6, "mean_absolute_difference_in_changes_between_members_as_percent_of_their_mean_size": 30.7}, "LC-ωPBE-D3(BJ) against ωB97M-V": {"on_each_member's_sign": {"agree": 4, "disagree": 0}, "on_each_pair's_order": {"agree": 5, "disagree": 0, "too_close_to_tell": 1}, "mean_difference": 19.6, "mean_absolute_difference_as_percent_of_the_mean_size": 14.9, "mean_absolute_difference_in_changes_between_members_as_percent_of_their_mean_size": 38.2}, "ωB97M-V in C-PCM against ωB97M-V": {"on_each_member's_sign": {"agree": 4, "disagree": 0}, "on_each_pair's_order": {"agree": 6, "disagree": 0}, "mean_difference": 31.1, "mean_absolute_difference_as_percent_of_the_mean_size": 23.7, "mean_absolute_difference_in_changes_between_members_as_percent_of_their_mean_size": 42.4}}}, {"quantity": "the path's highest free energy above the separate reactants at 25 °C, in kJ/mol", "methods_and_checks": ["Each cluster is a free molecule, whose name gives the bond that breaks after a dash, or as atoms 1 and 2 of its SMILES, and one step's rate isn't a film's etch rate. The functionals' values are def2-TZVPD single points by PySCF 2.15.1, in SMD water unless another continuum is named, on B3LYP-D4's structures, which a learned potential proposed, and with B3LYP-D4's vibrations. Any CCSD(T) is Psi4 1.11's DLPNO, with MP2's correction to the basis limit and ωB97M-V's solvation. The separate reactants are the cluster alone, and the etchant with its waters, each at 1 mol/L but for water, which is pure. Every method's barrier is along the path whose top is the lowest found by ωB97M-V, though it may start from a minimum beside that path, and every method's highest free energy is on that same path, which needn't be the lowest by the other methods. These calculations missed their check against measurements. ωB97M-V's barriers are 13 kJ/mol (17%) off on average for molecules in water, and order 49 of 53 clearly different pairs rightly, but its differences are about as far off as the measured ones are large. Against films' etch rates it's 27 kJ/mol (30%) off for Si, Ge and their compounds, and 44 (54%) too low for metals' oxides. It orders only 24 of 35 clear pairs of films rightly, and wrongly makes nitride faster than silica in dilute HF, and Ge slower than Si in H₂O₂.", "The etchant's parts start together, and the cost of bringing them together from a dilute bath is left out."], "members": [{"member": "SiH₃–GeH₃", "ωB97M-V": 118.6, "PBE0-D3(BJ)": 121.5, "r²SCAN-D4": 118.2, "LC-ωPBE-D3(BJ)": 133.8, "CCSD(T)": 127.3, "ωB97M-V in C-PCM": 142.0}, {"member": "SiH₂(GeH₃)–GeH₃", "ωB97M-V": 128.7, "PBE0-D3(BJ)": 140.5, "r²SCAN-D4": 134.5, "LC-ωPBE-D3(BJ)": 153.3, "ωB97M-V in C-PCM": 161.9}, {"member": "SiH(GeH₃)₂–GeH₃", "ωB97M-V": 133.3, "PBE0-D3(BJ)": 143.7, "r²SCAN-D4": 138.6, "LC-ωPBE-D3(BJ)": 151.6, "ωB97M-V in C-PCM": 167.8}, {"member": "Si(GeH₃)₃–GeH₃", "ωB97M-V": 143.3, "PBE0-D3(BJ)": 155.1, "r²SCAN-D4": 150.8, "LC-ωPBE-D3(BJ)": 163.5, "ωB97M-V in C-PCM": 176.4}], "agreement": {"margin": 4.0, "all methods": {"on_each_member's_sign": {"agree": 4, "disagree": 0}, "on_each_pair's_order": {"agree": 5, "disagree": 0, "too_close_to_tell": 1}}, "PBE0-D3(BJ) against ωB97M-V": {"on_each_member's_sign": {"agree": 4, "disagree": 0}, "on_each_pair's_order": {"agree": 5, "disagree": 0, "too_close_to_tell": 1}, "mean_difference": 9.22, "mean_absolute_difference_as_percent_of_the_mean_size": 7.0, "mean_absolute_difference_in_changes_between_members_as_percent_of_their_mean_size": 35.7}, "r²SCAN-D4 against ωB97M-V": {"on_each_member's_sign": {"agree": 4, "disagree": 0}, "on_each_pair's_order": {"agree": 6, "disagree": 0}, "mean_difference": 4.55, "mean_absolute_difference_as_percent_of_the_mean_size": 3.6, "mean_absolute_difference_in_changes_between_members_as_percent_of_their_mean_size": 30.7}, "LC-ωPBE-D3(BJ) against ωB97M-V": {"on_each_member's_sign": {"agree": 4, "disagree": 0}, "on_each_pair's_order": {"agree": 5, "disagree": 0, "too_close_to_tell": 1}, "mean_difference": 19.6, "mean_absolute_difference_as_percent_of_the_mean_size": 14.9, "mean_absolute_difference_in_changes_between_members_as_percent_of_their_mean_size": 38.2}, "ωB97M-V in C-PCM against ωB97M-V": {"on_each_member's_sign": {"agree": 4, "disagree": 0}, "on_each_pair's_order": {"agree": 6, "disagree": 0}, "mean_difference": 31.1, "mean_absolute_difference_as_percent_of_the_mean_size": 23.7, "mean_absolute_difference_in_changes_between_members_as_percent_of_their_mean_size": 42.4}}}]}